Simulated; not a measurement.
{"material": "P6₃/mmc Hf₂S(0001) on Pnna BiTaO₄(010)", "family": "metals on semiconductors and insulators", "design": {"substrate": "BiTaO4", "film": "Hf2S", "fit": 1}, "method": "One abrupt interface between two stoichiometric slabs in vacuum, at 0 K, with the film strained to the substrate. Indices are on the axes of each space group's standard setting. Each crystal was relaxed beforehand in r²SCAN+rVV10 in VASP. The learned potential PET-MAD ranked its faces and endings, and with D3 chose the arrangement, and but for magnetic metals and some other magnets set the film's thinning and inner displacements and each slab's far face, which DFT holds as they are. r²SCAN+rVV10 in our DFT code (PAW, 480 eV, dipole correction) relaxed up to 6 Å on each side of the interface, and the same atoms of each slab alone, for up to three pairs of endings. The values are those of the pair with the highest work of separation less the cost of its two cuts, which is the potential's less what the bare slabs gain in DFT. Band edges are those of the unstrained bulk crystals in HSE06, plus any spin–orbit shift from r²SCAN in VASP, lined up by the atoms' potentials in each slab's middle, and followed to the interface along any field there.", "check_against_measurements": {"summary": "The barriers were compared with published measurements on 249 pairs, whatever face was measured and with a pair's two barriers related by its measured gap, and were 0.45 eV off for electrons and 0.53 for holes (root mean square), with the largest misses on wide gaps. Their differences between two substrates under one metal beat predicting none, though for electrons only narrowly without the gaps of over 5 eV, but those between two metals on one substrate didn't: they were 0.44 eV off against 0.38, though 70% of those measured at 0.2 eV or more had the right sign. The works were compared with those of 62 pairs, mostly from liquid drops on ceramics or glass and then raised by 28% (the median by which the solid metals' calculated surface energies exceed their liquids' measured surface tensions), and were 0.76 J/m² too high on average, most of all on nitrides, SiC and diamond, and their differences were worse than predicting none (1.04 against 0.54 J/m²). The dipole is unchecked. Where two metals' barriers were calculated to differ by 0.65 eV or more, the measured difference was typically a third of that, so a ranking of metals is the calculation's, and may not hold in real contacts. The 25 electron barriers that were calculated at 0.6 eV or less, with 1.5 eV or more for holes, were 0.5 eV too low on average. About a fifth of the library was added after this comparison: most of its magnets, ordered alloys and semimetals, every crystal of over 24 atoms, and those with Pr, Nd or a noble gas. Eleven electron barriers with those metals, seven of them Cr's, were then 0.77 eV off, or 0.43 without Cr on BN, which was 2.2 eV too low. Three more were stopped unfinished.", "properties": {"electron barrier": {"bar": "missed, with an error in a change of substrate of 0.63 eV, against a bar of 0.40 and 1.31 for predicting no change", "least_change_taken_as_resolved": "0.65 eV"}, "hole barrier": {"bar": "missed, with an error in a change of substrate of 0.80 eV, against a bar of 0.40 and 1.71 for predicting no change", "least_change_taken_as_resolved": "0.8 eV"}}, "failed": {"a barrier's change between two metals on one substrate": "an error of 0.44 eV, against a bar of 0.40 and 0.38 for predicting no change", "work of separation": "an error in a change of 1.04 J/m², against a bar of 0.45 and 0.54 for predicting no change"}}, "known_limit": "Against measurements of liquid metals on crystals with a gap, this method's works of separation did worse than predicting no change. They are those of ideal, clean faces, and can be many times the measured ones, above all on diamond, SiC and nitrides.", "warnings": ["Nothing tests how far the two crystals would react in time, or whether this interface could be grown. Other faces, endings or oxygen contents can give very different values."], "caution": "Some of these results are doubtful; see the notes after them.", "substrate": {"formula": "BiTaO4", "space_group": "Pnna", "lattice_lengths_A": [5.634, 11.756, 4.963], "face": "(010)", "cells_in_the_ending": 1, "outer_planes_before_relaxing": "Bi, O₂ at 1.1 Å, O₂ at 2.3 Å, Ta₂ at 2.9 Å (the cut goes through a plane of Bi₂, and leaves it partly filled, with Bi)", "on_the_relaxed_bare_face": "each element's outermost atom lies at a depth of 0.0 Å for Bi, 0.4 Å for O and 2.2 Å for Ta", "hse06_gap_eV": 4.21, "r2scan_rvv10_gap_without_spin_orbit_coupling_eV": 3.47, "spin_orbit_coupling_included": true, "bare_ionisation_energy_eV": 5.96, "bare_electron_affinity_eV": 1.75}, "film": {"formula": "Hf2S", "space_group": "P6_3/mmc", "lattice_lengths_A": [3.366, 3.366, 11.71], "face": "(0001)", "cells_in_the_ending": 1, "outer_planes_before_relaxing": "Hf, Hf at 2.3 Å", "on_the_relaxed_bare_face": "each element's outermost atom lies at a depth of 0.0 Å for Hf and 4.1 Å for S", "note": "The lattice lengths are the unstrained crystal's, and the bare levels the strained film's.", "bare_work_function_eV": 4.59}, "fit": "6 cells of Hf₂S(0001) on 2 of BiTaO₄(010), with [1-100] along [100], in 55.9 Å² and 132 atoms; the film is strained by −1.7% and −3.4% in the plane and +1.5% along its normal", "values": {"electron_barrier_eV": 0.66, "hole_barrier_eV": 3.56, "work_of_separation_J_per_m2": 2.99, "shortest_distance_across_A": 1.98, "interface_dipole_eV": 2.18}, "standard_errors": {}, "definitions": {"electron_barrier_eV": "The substrate's conduction edge less the Fermi level.", "hole_barrier_eV": "The Fermi level less the substrate's valence edge.", "work_of_separation_J_per_m2": "The energy to part the interface into two relaxed slabs, with the film still strained.", "shortest_distance_across_A": "The shortest distance between an atom of the substrate and one of the film.", "interface_dipole_eV": "How far joining raises the film's levels against the substrate's, from where a common vacuum level puts them."}, "search": ["the learned potential PET-MAD, with D3's dispersion, relaxed 32 placings of 2 pairs of endings, and has a work of separation of 3.07 J/m² for this one", "BiTaO₄ ends, before relaxing and in one cell of its face, in Bi, O₂ at 1.1 Å, O₂ at 2.3 Å, Ta₂ at 2.9 Å (the cut goes through a plane of Bi₂, and leaves it partly filled, with Bi)", "Hf₂S ends, before relaxing and in one cell of its face, in Hf, Hf at 2.3 Å"], "other_endings": [], "bonding": "shortest distance across 1.98 Å (Hf–O, the film's atom first); contacts within 1.17 times their covalent radii and 0.7 Å of both atoms' shortest: Hf–O 14.3 per nm² at 1.98–2.13 Å, Hf–Bi 1.8 per nm² at 2.77 Å", "structure": {"cell_A": [[0.0, 5.634, 0.0], [-9.926, 0.0, 0.0], [0.0, 0.0, 48.0]], "symbols": "Bi O O O O Ta Ta O O O O Bi Bi O O O O Ta Ta O O O O Bi Bi O O O O Ta Ta O O O O Bi Bi O O O O Ta Ta O O O O Bi Bi O O O O Ta Ta O O O O Bi Bi O O O O Ta Ta O O O O Bi Bi O O O O Ta Ta O O O O Bi Bi O O O O Ta Ta O O O O Bi S Hf Hf S Hf Hf S Hf Hf S Hf Hf S Hf Hf S Hf Hf S Hf Hf S Hf Hf S Hf Hf S Hf Hf S Hf Hf S Hf Hf", "substrate_atoms": 96, "positions_from_the_learned_potential_A": [[-1.39, 4.12, 6.71], [-4.66, 5.0, 7.43], [-0.61, 2.3, 7.29], [-2.52, 0.7, 8.54], [-2.39, 3.68, 8.52], [-1.25, 1.94, 9.09], [-3.83, 4.87, 9.18], [-4.99, 0.69, 9.86], [-9.87, 3.45, 9.81], [-2.94, 5.13, 10.96], [-2.09, 2.34, 10.86], [-1.36, 4.23, 12.06], [-3.6, 1.41, 12.06], [-2.04, 0.49, 13.2], [-2.92, 3.31, 13.2], [-0.04, 4.84, 14.35], [-4.93, 2.02, 14.35], [-3.72, 3.58, 15.0], [-1.24, 0.76, 15.0], [-2.45, 4.84, 15.64], [-2.52, 2.02, 15.64], [-0.44, 0.49, 16.79], [-4.52, 3.31, 16.79], [-1.12, 4.23, 17.93], [-3.84, 1.41, 17.93], [-4.52, 5.14, 19.08], [-0.44, 2.33, 19.08], [-2.52, 0.79, 20.23], [-2.45, 3.61, 20.23], [-1.24, 2.05, 20.87], [-3.72, 4.87, 20.87], [-4.93, 0.79, 21.52], [-0.04, 3.61, 21.52], [-2.92, 5.14, 22.67], [-2.04, 2.33, 22.67], [-1.36, 4.23, 23.81], [-3.6, 1.41, 23.81], [-2.03, 0.52, 24.93], [-2.96, 3.34, 25.02], [-9.87, 5.11, 26.31], [-5.06, 2.18, 26.39], [-3.73, 3.63, 26.84], [-1.26, 0.92, 26.63], [-2.41, 4.99, 27.34], [-2.5, 2.11, 27.45], [-1.51, 1.74, 30.43], [-4.45, 3.69, 28.79], [-4.05, 0.59, 28.83], [-6.35, 4.12, 6.71], [-9.62, 5.0, 7.43], [-5.57, 2.3, 7.29], [-7.48, 0.7, 8.54], [-7.35, 3.68, 8.52], [-6.22, 1.94, 9.09], [-8.79, 4.87, 9.18], [-0.02, 0.69, 9.86], [-4.91, 3.45, 9.81], [-7.91, 5.13, 10.96], [-7.05, 2.34, 10.86], [-6.32, 4.23, 12.06], [-8.57, 1.41, 12.06], [-7.01, 0.49, 13.2], [-7.88, 3.31, 13.2], [-5.0, 4.84, 14.35], [-9.89, 2.02, 14.35], [-8.69, 3.58, 15.0], [-6.2, 0.76, 15.0], [-7.41, 4.84, 15.64], [-7.48, 2.02, 15.64], [-5.4, 0.49, 16.79], [-9.49, 3.31, 16.79], [-6.08, 4.23, 17.93], [-8.8, 1.41, 17.93], [-9.49, 5.14, 19.08], [-5.4, 2.33, 19.08], [-7.48, 0.79, 20.23], [-7.41, 3.61, 20.23], [-6.2, 2.05, 20.87], [-8.69, 4.87, 20.87], [-9.89, 0.79, 21.52], [-5.0, 3.61, 21.52], [-7.88, 5.14, 22.67], [-7.01, 2.33, 22.67], [-6.32, 4.23, 23.81], [-8.57, 1.41, 23.81], [-6.94, 0.52, 24.98], [-7.98, 3.39, 24.87], [-4.96, 4.93, 26.15], [-0.25, 2.33, 25.82], [-8.69, 3.65, 26.62], [-6.24, 0.72, 26.88], [-7.38, 4.72, 27.33], [-7.75, 1.92, 27.11], [-6.36, 0.83, 28.98], [-9.89, 4.59, 30.41], [-9.26, 1.88, 28.82], [-6.49, 4.58, 41.29], [-6.48, 0.84, 39.71], [-8.14, 5.56, 37.29], [-6.48, 4.6, 35.46], [-8.1, 5.55, 33.7], [-6.54, 0.83, 30.95], [-9.8, 4.58, 41.29], [-9.79, 0.84, 39.71], [-1.52, 5.56, 37.29], [-9.77, 4.64, 35.51], [-1.53, 5.56, 33.82], [-9.87, 0.75, 31.44], [-8.14, 1.76, 41.29], [-8.14, 3.66, 39.71], [-9.79, 2.74, 37.29], [-8.11, 1.81, 35.46], [-9.78, 2.76, 33.75], [-8.23, 3.71, 31.26], [-3.18, 4.58, 41.29], [-3.18, 0.84, 39.71], [-4.83, 5.56, 37.29], [-3.21, 4.64, 35.51], [-4.88, 5.51, 33.66], [-3.1, 0.87, 31.51], [-1.52, 1.76, 41.29], [-1.52, 3.66, 39.71], [-3.18, 2.74, 37.29], [-1.53, 1.84, 35.51], [-3.21, 2.79, 33.73], [-1.49, 3.61, 31.34], [-4.83, 1.76, 41.29], [-4.83, 3.66, 39.71], [-6.48, 2.74, 37.29], [-4.85, 1.8, 35.46], [-6.44, 2.7, 33.56], [-4.74, 3.65, 30.78]], "relaxed_positions_A": [[-1.39, 4.12, 6.71], [-4.66, 5.0, 7.43], [-0.61, 2.3, 7.29], [-2.52, 0.7, 8.54], [-2.39, 3.68, 8.52], [-1.25, 1.94, 9.09], [-3.83, 4.87, 9.18], [-4.99, 0.69, 9.86], [-9.87, 3.45, 9.81], [-2.94, 5.13, 10.96], [-2.09, 2.34, 10.86], [-1.36, 4.23, 12.06], [-3.6, 1.41, 12.06], [-2.04, 0.49, 13.2], [-2.92, 3.31, 13.2], [-0.04, 4.84, 14.35], [-4.93, 2.02, 14.35], [-3.72, 3.58, 15.0], [-1.24, 0.76, 15.0], [-2.45, 4.84, 15.64], [-2.52, 2.02, 15.64], [-0.44, 0.49, 16.79], [-4.52, 3.31, 16.79], [-1.12, 4.23, 17.93], [-3.84, 1.41, 17.93], [-4.52, 5.14, 19.08], [-0.44, 2.33, 19.08], [-2.52, 0.79, 20.23], [-2.45, 3.61, 20.23], [-1.24, 2.05, 20.87], [-3.72, 4.87, 20.87], [-4.93, 0.79, 21.52], [-0.04, 3.61, 21.52], [-2.92, 5.14, 22.67], [-2.04, 2.33, 22.67], [-1.36, 4.23, 23.81], [-3.6, 1.41, 23.81], [-2.01, 0.53, 24.87], [-2.98, 3.34, 24.99], [-9.87, 5.13, 26.22], [-5.07, 2.18, 26.35], [-3.76, 3.67, 26.85], [-1.27, 0.94, 26.6], [-2.4, 5.0, 27.27], [-2.51, 2.11, 27.43], [-1.45, 1.8, 30.39], [-4.45, 3.67, 28.74], [-4.03, 0.71, 28.89], [-6.35, 4.12, 6.71], [-9.62, 5.0, 7.43], [-5.57, 2.3, 7.29], [-7.48, 0.7, 8.54], [-7.35, 3.68, 8.52], [-6.22, 1.94, 9.09], [-8.79, 4.87, 9.18], [-0.02, 0.69, 9.86], [-4.91, 3.45, 9.81], [-7.91, 5.13, 10.96], [-7.05, 2.34, 10.86], [-6.32, 4.23, 12.06], [-8.57, 1.41, 12.06], [-7.01, 0.49, 13.2], [-7.88, 3.31, 13.2], [-5.0, 4.84, 14.35], [-9.89, 2.02, 14.35], [-8.69, 3.58, 15.0], [-6.2, 0.76, 15.0], [-7.41, 4.84, 15.64], [-7.48, 2.02, 15.64], [-5.4, 0.49, 16.79], [-9.49, 3.31, 16.79], [-6.08, 4.23, 17.93], [-8.8, 1.41, 17.93], [-9.49, 5.14, 19.08], [-5.4, 2.33, 19.08], [-7.48, 0.79, 20.23], [-7.41, 3.61, 20.23], [-6.2, 2.05, 20.87], [-8.69, 4.87, 20.87], [-9.89, 0.79, 21.52], [-5.0, 3.61, 21.52], [-7.88, 5.14, 22.67], [-7.01, 2.33, 22.67], [-6.32, 4.23, 23.81], [-8.57, 1.41, 23.81], [-6.95, 0.51, 24.97], [-7.96, 3.37, 24.84], [-4.97, 4.96, 26.11], [-0.24, 2.34, 25.76], [-8.69, 3.69, 26.59], [-6.24, 0.74, 26.89], [-7.36, 4.71, 27.32], [-7.76, 1.92, 27.08], [-6.38, 0.81, 29.03], [-9.83, 4.59, 30.37], [-9.3, 1.92, 28.77], [-6.45, 4.6, 41.25], [-6.44, 0.86, 39.67], [-8.1, 5.57, 37.24], [-6.44, 4.62, 35.43], [-8.06, 5.58, 33.66], [-6.43, 0.8, 31.01], [-9.76, 4.6, 41.25], [-9.75, 0.86, 39.67], [-1.48, 5.57, 37.24], [-9.73, 4.65, 35.47], [-1.48, 5.56, 33.77], [-9.84, 0.75, 31.38], [-8.1, 1.78, 41.25], [-8.1, 3.67, 39.67], [-9.75, 2.76, 37.24], [-8.07, 1.83, 35.43], [-9.76, 2.77, 33.7], [-8.19, 3.71, 31.26], [-3.14, 4.6, 41.25], [-3.13, 0.86, 39.67], [-4.79, 5.57, 37.24], [-3.16, 4.65, 35.48], [-4.83, 5.52, 33.64], [-3.05, 0.9, 31.47], [-1.48, 1.78, 41.25], [-1.48, 3.67, 39.67], [-3.14, 2.76, 37.24], [-1.49, 1.85, 35.47], [-3.18, 2.81, 33.7], [-1.46, 3.64, 31.29], [-4.79, 1.78, 41.25], [-4.79, 3.67, 39.67], [-6.44, 2.76, 37.24], [-4.81, 1.82, 35.43], [-6.38, 2.74, 33.56], [-4.66, 3.64, 30.76]], "largest_force_eV_per_A": 0.049}, "notes_on_the_results": {"warnings": ["BiTaO₄'s bare levels, and so the dipole, are those of its partly filled plane, and may be far from a real surface's. So may the line-up, where the crystals hardly bond.", "The joined cell has rearranged, moving an atom of O in BiTaO₄ by 2.5 Å, and another search could end elsewhere.", "The crystals have begun to react or mix, and the values include that. These atoms have lost at least half of their shortest bonds to their own crystal, and are bonded to the other: 1 O of BiTaO₄ (from Bi to Hf) and 1 O of BiTaO₄ (from Ta to Hf)."]}, "run_times": ["structure search with the learned potential PET-MAD and D3 (132 atoms): 475 s on 16 vCPUs (AMD EPYC).", "r²SCAN+rVV10 potentials and edges of a bulk crystal in our DFT code (24 atoms): 6 s on 16 vCPUs (AMD EPYC).", "HSE06 band edges of a bulk crystal in our DFT code (24 atoms): 16 s on 60 vCPUs (AMD EPYC).", "r²SCAN+rVV10 relaxation of a slab in our DFT code, 3 runs (36 to 132 atoms): 30 to 615 s each on 16 vCPUs (AMD EPYC, Intel Xeon).", "r²SCAN+rVV10 single point of a slab in our DFT code, 3 runs (36 to 132 atoms): 39 to 556 s each on 16 vCPUs (Intel Xeon)."]}